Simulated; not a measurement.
{"material": "Cmc2₁ K₂S₃(010) on I4/mmm CaO₂(001)", "family": "junctions of semiconductors and insulators", "design": {"substrate": "CaO2", "film": "K2S3", "fit": 1}, "method": "One abrupt interface between two stoichiometric slabs in vacuum, at 0 K, with the film strained to the substrate. Indices are on the axes of each space group's standard setting. Each crystal was relaxed beforehand in r²SCAN+rVV10 in VASP. The learned potential PET-MAD ranked its faces and endings, and with D3 chose the arrangement, and but for magnetic metals and some other magnets set the film's thinning and inner displacements and each slab's far face, which DFT holds as they are. r²SCAN+rVV10 in our DFT code (PAW, 480 eV, dipole correction) relaxed up to 6 Å on each side of the interface, and the same atoms of each slab alone, for up to three pairs of endings. The values are those of the pair with the highest work of separation less the cost of its two cuts, which is the potential's less what the bare slabs gain in DFT. Band edges are those of the unstrained bulk crystals in HSE06, plus any spin–orbit shift, lined up by the atoms' potentials in each slab's middle, and followed to the interface along any field there.", "check_against_measurements": {"summary": "The valence offsets were compared with published measurements on 103 pairs, whatever face was measured, and the conduction offsets on 40, many of them derived from measured gaps. They were 0.91 and 0.93 eV off (root mean square). Half of the valence offsets were within 0.38 eV, but 19 missed by over 1 eV, and the worst by 3.9 eV. Sorted afterwards, those with a face that is said to be made neutral by a partly filled plane, or with a warning of a field, did no better than predicting no change, and those with a gap of over 6 eV were about 1.2 eV off. The work and the dipole are unchecked. About a fifth of the library was added after this comparison: most of its magnets, ordered alloys and semimetals, every crystal of over 24 atoms, and those with Pr, Nd or a noble gas.", "properties": {"valence offset": {"bar": "missed, with a mean error in a change of 0.92 eV, against a bar of 0.35 and 1.76 for predicting no change", "least_change_taken_as_resolved": "0.95 eV"}, "conduction offset": {"bar": "missed, with a mean error in a change of 0.70 eV, against a bar of 0.35 and 1.42 for predicting no change", "least_change_taken_as_resolved": "0.95 eV"}}}, "known_limit": "Our DFT code often warns that a k-mesh, which is shifted off Γ, lacks the crystal's symmetry. For 107 bulk crystals with that warning, the HSE06 gaps were within 0.1 eV of VASP's. Its effect on the slabs is untested.", "warnings": ["Nothing tests how far the two crystals would react in time, or whether this interface could be grown. Other faces, endings or oxygen contents can give very different values."], "caution": "Some of these results are doubtful; see the notes after them.", "substrate": {"formula": "CaO2", "space_group": "I4/mmm", "lattice_lengths_A": [3.273, 3.273, 6.634], "face": "(001)", "cells_in_the_ending": 1, "outer_planes_before_relaxing": "O, Ca at 0.8 Å, O at 1.5 Å", "on_the_relaxed_bare_face": "each element's outermost atom lies at a depth of 0.0 Å for O and 0.8 Å for Ca", "hse06_gap_eV": 5.02, "r2scan_rvv10_gap_without_spin_orbit_coupling_eV": 3.51, "spin_orbit_coupling_included": false, "bare_ionisation_energy_eV": 6.45, "bare_electron_affinity_eV": 1.43}, "film": {"formula": "K2S3", "space_group": "Cmc2_1", "lattice_lengths_A": [7.272, 9.871, 7.346], "face": "(010)", "cells_in_the_ending": 1, "outer_planes_before_relaxing": "K, K at 0.3 Å, S₂ at 0.8 Å, S at 1.3 Å", "on_the_relaxed_bare_face": "each element's outermost atom lies at a depth of 0.0 Å for K and 0.6 Å for S", "note": "The lattice lengths are the unstrained crystal's, and the bare levels the strained film's.", "hse06_gap_eV": 2.36, "r2scan_rvv10_gap_without_spin_orbit_coupling_eV": 1.57, "spin_orbit_coupling_included": false, "bare_ionisation_energy_eV": 3.64, "bare_electron_affinity_eV": 1.28}, "fit": "1 cell of K₂S₃(010) on 5 of CaO₂(001), with [001] along [120], in 53.6 Å² and 130 atoms; the film is strained by +0.6% and −0.4% in the plane and +0.0% along its normal", "values": {"valence_offset_eV": 1.84, "conduction_offset_eV": -0.82, "work_of_separation_J_per_m2": 0.48, "shortest_distance_across_A": 2.71, "interface_dipole_eV": -0.97, "alignment": "straddling (type I), with the lower conduction edge in K₂S₃ and the higher valence edge in K₂S₃"}, "standard_errors": {}, "definitions": {"valence_offset_eV": "The film's valence edge less the substrate's.", "conduction_offset_eV": "The film's conduction edge less the substrate's.", "work_of_separation_J_per_m2": "The energy to part the interface into two relaxed slabs, with the film still strained.", "shortest_distance_across_A": "The shortest distance between an atom of the substrate and one of the film.", "interface_dipole_eV": "How far joining raises the film's levels against the substrate's, from where a common vacuum level puts them."}, "search": ["the learned potential PET-MAD, with D3's dispersion, relaxed 32 placings of 2 pairs of endings, and has a work of separation of 0.56 J/m² for this one", "CaO₂ ends, before relaxing and in one cell of its face, in O, Ca at 0.8 Å, O at 1.5 Å", "K₂S₃ ends, before relaxing and in one cell of its face, in K, K at 0.3 Å, S₂ at 0.8 Å, S at 1.3 Å"], "other_endings": ["in the same DFT with K₂S₃ ending in S, S₂ at 0.5 Å, K₂ at 1.1 Å, K₂ at 2.9 Å, which ranks 0.07 J/m² behind: valence offset +1.18 eV, conduction offset −1.47 eV, dipole +0.17 eV and work of separation 0.42 J/m², with a bare ionisation energy of 5.44 eV for K₂S₃ and K–O nearest across (its joined cell's furthest atom, of K, moved 0.62 Å)"], "bonding": "shortest distance across 2.71 Å (K–O, the film's atom first); contacts within 1.17 times their covalent radii and 0.7 Å of both atoms' shortest: K–O 5.6 per nm² at 2.71–3.02 Å, S–Ca 3.7 per nm² at 2.95–3.06 Å, K–Ca 1.9 per nm² at 3.23 Å", "structure": {"cell_A": [[3.273, 6.546, 0.0], [-6.546, 3.273, 0.0], [0.0, 0.0, 51.2]], "symbols": "O Ca O O Ca O O Ca O O Ca O O Ca O O Ca O O Ca O O Ca O O Ca O O Ca O O Ca O O Ca O O Ca O O Ca O O Ca O O Ca O O Ca O O Ca O O Ca O O Ca O O Ca O O Ca O O Ca O O Ca O O Ca O O Ca O O Ca O O Ca O O Ca O O Ca O K K S S S S S S K K K K S S S S S S K K K K S S S S S S K K K K S S S S S S K K", "substrate_atoms": 90, "positions_from_the_learned_potential_A": [[-3.28, 3.26, 6.52], [-1.64, 4.9, 7.34], [-3.27, 3.27, 8.03], [-1.65, 4.91, 9.88], [-3.28, 3.27, 10.64], [-1.64, 4.91, 11.38], [-3.27, 3.27, 13.19], [-1.64, 4.91, 13.94], [-3.27, 3.27, 14.69], [-1.64, 4.91, 16.51], [-3.27, 3.27, 17.26], [-1.64, 4.91, 18.01], [-3.27, 3.27, 19.82], [-1.63, 4.87, 20.54], [-3.27, 3.27, 21.33], [-1.65, 4.82, 23.22], [-3.26, 3.28, 24.19], [-1.6, 5.03, 24.72], [-3.28, 6.54, 6.52], [-1.64, 8.18, 7.34], [-3.27, 6.54, 8.03], [-1.65, 8.19, 9.88], [-3.28, 6.55, 10.64], [-1.64, 8.18, 11.38], [-3.27, 6.55, 13.19], [-1.64, 8.18, 13.94], [-3.27, 6.55, 14.69], [-1.64, 8.18, 16.51], [-3.27, 6.55, 17.26], [-1.64, 8.18, 18.01], [-3.27, 6.55, 19.82], [-1.62, 8.2, 20.47], [-3.21, 6.56, 21.31], [-1.63, 8.2, 23.28], [-3.27, 6.5, 23.58], [-1.66, 8.15, 24.8], [-3.28, 9.81, 6.52], [-4.91, 4.9, 7.34], [-3.27, 9.81, 8.03], [-4.92, 4.91, 9.88], [3.26, 6.55, 10.64], [-4.91, 4.91, 11.38], [0.0, 0.0, 13.19], [-4.91, 4.91, 13.94], [0.0, 0.0, 14.69], [-4.91, 4.91, 16.51], [0.0, 0.0, 17.26], [-4.91, 4.91, 18.01], [0.0, 0.0, 19.82], [-4.91, 4.9, 20.56], [-3.28, 9.77, 21.33], [-4.97, 4.92, 23.23], [-0.0, 0.01, 23.82], [-4.79, 4.99, 24.73], [-0.0, 3.26, 6.52], [1.63, 4.9, 7.34], [-0.0, 3.27, 8.03], [1.62, 4.91, 9.88], [-0.01, 3.27, 10.64], [1.64, 4.91, 11.38], [0.0, 3.27, 13.19], [1.64, 4.91, 13.94], [0.0, 3.27, 14.69], [1.64, 4.91, 16.51], [0.0, 3.27, 17.26], [1.64, 4.91, 18.01], [0.0, 3.27, 19.82], [1.63, 4.9, 20.46], [0.07, 3.27, 21.33], [1.62, 4.88, 23.31], [0.0, 3.27, 24.27], [1.65, 4.98, 24.82], [-0.0, 6.54, 6.52], [-1.64, 1.63, 7.34], [-0.0, 6.54, 8.03], [-1.65, 1.64, 9.88], [-0.01, 6.55, 10.64], [-1.64, 1.64, 11.38], [0.0, 6.55, 13.19], [-1.64, 1.64, 13.94], [0.0, 6.55, 14.69], [-1.64, 1.64, 16.51], [0.0, 6.55, 17.26], [-1.64, 1.64, 18.01], [0.0, 6.55, 19.82], [-1.62, 1.66, 20.61], [0.01, 6.54, 21.32], [-1.68, 1.62, 23.22], [-0.03, 6.52, 23.63], [-1.64, 1.59, 24.73], [-5.4, 3.52, 44.68], [-1.09, 3.97, 44.53], [1.6, 5.6, 44.09], [-1.4, 7.09, 44.07], [0.62, 7.4, 43.65], [-4.29, 5.75, 42.73], [0.23, 2.18, 42.28], [-3.31, 3.95, 42.29], [-2.84, 8.67, 41.69], [-0.4, 5.35, 41.41], [-2.07, 2.02, 39.95], [-4.43, 5.46, 39.65], [-1.68, 7.24, 39.1], [1.87, 5.43, 39.1], [-2.66, 9.03, 38.66], [-1.03, 4.12, 37.78], [-3.04, 3.8, 37.33], [-0.05, 2.33, 37.33], [0.48, 7.09, 36.79], [-3.7, 6.93, 36.48], [-5.34, 3.65, 35.02], [-1.16, 3.82, 34.71], [1.59, 5.61, 34.17], [-1.4, 7.07, 34.17], [0.61, 7.39, 33.72], [-4.3, 5.76, 32.85], [0.23, 2.16, 32.4], [-3.32, 3.97, 32.4], [-2.8, 8.73, 31.85], [-0.42, 5.3, 31.54], [-2.05, 2.04, 30.02], [-4.47, 5.43, 29.75], [-1.66, 7.25, 29.28], [1.89, 5.47, 29.26], [-2.64, 9.04, 28.82], [-1.11, 4.15, 27.88], [-3.1, 3.7, 27.44], [-0.0, 2.48, 27.35], [0.53, 7.01, 26.89], [-3.53, 6.82, 26.75]], "relaxed_positions_A": [[-3.28, 3.26, 6.52], [-1.64, 4.9, 7.34], [-3.27, 3.27, 8.03], [-1.65, 4.91, 9.88], [-3.28, 3.27, 10.64], [-1.64, 4.91, 11.38], [-3.27, 3.27, 13.19], [-1.64, 4.91, 13.94], [-3.27, 3.27, 14.69], [-1.64, 4.91, 16.51], [-3.27, 3.27, 17.26], [-1.64, 4.91, 18.01], [-3.27, 3.27, 19.82], [-1.61, 4.87, 20.6], [-3.27, 3.28, 21.32], [-1.74, 4.83, 23.21], [-3.17, 3.21, 24.33], [-1.55, 5.01, 24.7], [-3.28, 6.54, 6.52], [-1.64, 8.18, 7.34], [-3.27, 6.54, 8.03], [-1.65, 8.19, 9.88], [-3.28, 6.55, 10.64], [-1.64, 8.18, 11.38], [-3.27, 6.55, 13.19], [-1.64, 8.18, 13.94], [-3.27, 6.55, 14.69], [-1.64, 8.18, 16.51], [-3.27, 6.55, 17.26], [-1.64, 8.18, 18.01], [-3.27, 6.55, 19.82], [-1.59, 8.2, 20.48], [-3.17, 6.58, 21.3], [-1.65, 8.25, 23.25], [-3.32, 6.53, 23.58], [-1.56, 8.07, 24.75], [-3.28, 9.81, 6.52], [-4.91, 4.9, 7.34], [-3.27, 9.81, 8.03], [-4.92, 4.91, 9.88], [3.26, 6.55, 10.64], [-4.91, 4.91, 11.38], [0.0, 0.0, 13.19], [-4.91, 4.91, 13.94], [0.0, 0.0, 14.69], [-4.91, 4.91, 16.51], [0.0, 0.0, 17.26], [-4.91, 4.91, 18.01], [0.0, 0.0, 19.82], [-4.9, 4.9, 20.66], [-3.27, 9.75, 21.32], [-5.2, 5.17, 23.12], [0.03, 0.04, 23.77], [-4.77, 4.86, 24.52], [-0.0, 3.26, 6.52], [1.63, 4.9, 7.34], [-0.0, 3.27, 8.03], [1.62, 4.91, 9.88], [-0.01, 3.27, 10.64], [1.64, 4.91, 11.38], [0.0, 3.27, 13.19], [1.64, 4.91, 13.94], [0.0, 3.27, 14.69], [1.64, 4.91, 16.51], [0.0, 3.27, 17.26], [1.64, 4.91, 18.01], [0.0, 3.27, 19.82], [1.64, 4.9, 20.45], [0.07, 3.31, 21.31], [1.59, 4.95, 23.34], [0.06, 3.29, 24.46], [1.84, 4.85, 24.82], [-0.0, 6.54, 6.52], [-1.64, 1.63, 7.34], [-0.0, 6.54, 8.03], [-1.65, 1.64, 9.88], [-0.01, 6.55, 10.64], [-1.64, 1.64, 11.38], [0.0, 6.55, 13.19], [-1.64, 1.64, 13.94], [0.0, 6.55, 14.69], [-1.64, 1.64, 16.51], [0.0, 6.55, 17.26], [-1.64, 1.64, 18.01], [0.0, 6.55, 19.82], [-1.59, 1.67, 20.73], [0.05, 6.53, 21.31], [-1.77, 1.63, 23.21], [-0.08, 6.53, 23.61], [-1.55, 1.52, 24.68], [-5.3, 3.51, 44.7], [-0.98, 3.96, 44.54], [1.7, 5.6, 44.1], [-1.29, 7.09, 44.08], [0.73, 7.39, 43.66], [-4.18, 5.75, 42.74], [0.33, 2.18, 42.3], [-3.2, 3.95, 42.3], [-2.73, 8.67, 41.71], [-0.3, 5.34, 41.42], [-1.96, 2.01, 39.97], [-4.33, 5.45, 39.66], [-1.58, 7.24, 39.12], [1.97, 5.43, 39.12], [-2.56, 9.02, 38.67], [-0.93, 4.12, 37.79], [-2.94, 3.79, 37.34], [0.05, 2.33, 37.34], [0.58, 7.09, 36.8], [-3.6, 6.92, 36.49], [-5.24, 3.65, 35.03], [-1.06, 3.82, 34.73], [1.69, 5.6, 34.18], [-1.3, 7.06, 34.18], [0.71, 7.39, 33.73], [-4.2, 5.75, 32.86], [0.33, 2.16, 32.41], [-3.22, 3.97, 32.41], [-2.69, 8.72, 31.87], [-0.31, 5.3, 31.6], [-1.95, 2.07, 30.03], [-4.37, 5.39, 29.76], [-1.56, 7.22, 29.3], [1.99, 5.44, 29.31], [-2.53, 9.01, 28.83], [-1.05, 4.13, 27.78], [-3.05, 3.64, 27.35], [0.09, 2.45, 27.29], [0.66, 6.95, 26.93], [-3.39, 6.82, 26.8]], "largest_force_eV_per_A": 0.061}, "notes_on_the_results": {"warnings": ["The comparison with measurements had no search of the whole zone, and took every spin–orbit shift from r²SCAN, so it doesn't test how the edges of CaO₂ are found here."]}, "run_times": ["structure search with the learned potential PET-MAD and D3 (130 atoms): 513 s on 16 vCPUs (AMD EPYC).", "r²SCAN+rVV10 potentials and edges of a bulk crystal in our DFT code, 2 runs (3 to 10 atoms): 4 to 6 s each on 16 vCPUs (AMD EPYC).", "HSE06 band edges of a bulk crystal in our DFT code, 2 runs (3 to 10 atoms): 6 to 12 s each on 16 vCPUs (AMD EPYC).", "r²SCAN+rVV10 relaxation of a slab in our DFT code, 5 runs (40 to 130 atoms): 40 to 641 s each on 16 vCPUs (Intel Xeon).", "r²SCAN+rVV10 single point of a slab in our DFT code, 5 runs (40 to 130 atoms): 52 to 308 s each on 16 vCPUs (Intel Xeon).", "HSE06 band edges of CaO₂, at listed points and over the zone, in our DFT code (3 atoms): 11 s on 16 vCPUs (AMD EPYC).", "HSE06 band edges of K₂S₃, at listed points and over the zone, in our DFT code (10 atoms): 21 s on 16 vCPUs (Intel Xeon)."]}